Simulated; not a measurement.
{"material": "Fm-3m PbSe(110) on F-43m ZnS(110)", "family": "junctions of semiconductors and insulators", "design": {"substrate": "ZnS", "film": "PbSe", "fit": 1}, "method": "One abrupt interface between two stoichiometric slabs in vacuum, at 0 K, with the film strained to the substrate. Indices are on the axes of each space group's standard setting. Each crystal was relaxed beforehand in r²SCAN+rVV10 in VASP. The learned potential PET-MAD ranked its faces and endings, and with D3 chose the arrangement, and but for magnetic metals and some other magnets set the film's thinning and inner displacements and each slab's far face, which DFT holds as they are. r²SCAN+rVV10 in our DFT code (PAW, 480 eV, dipole correction) relaxed up to 6 Å on each side of the interface, and the same atoms of each slab alone, for up to three pairs of endings. The values are those of the pair with the highest work of separation less the cost of its two cuts, which is the potential's less what the bare slabs gain in DFT. Band edges are those of the unstrained bulk crystals in HSE06, plus any spin–orbit shift, lined up by the atoms' potentials in each slab's middle, and followed to the interface along any field there. The spin–orbit shifts of PbSe are HSE06's own, on that build. They're how far the whole zone's edges move, against the mean potential, when the coupling is turned on. The spin–orbit shifts of ZnS are from r²SCAN in VASP.", "check_against_measurements": {"summary": "The valence offsets were compared with published measurements on 103 pairs, whatever face was measured, and the conduction offsets on 40, many of them derived from measured gaps. They were 0.91 and 0.93 eV off (root mean square). Half of the valence offsets were within 0.38 eV, but 19 missed by over 1 eV, and the worst by 3.9 eV. Sorted afterwards, those with a face that is said to be made neutral by a partly filled plane, or with a warning of a field, did no better than predicting no change, and those with a gap of over 6 eV were about 1.2 eV off. The work and the dipole are unchecked. About a fifth of the library was added after this comparison: most of its magnets, ordered alloys and semimetals, every crystal of over 24 atoms, and those with Pr, Nd or a noble gas.", "properties": {"valence offset": {"bar": "missed, with a mean error in a change of 0.92 eV, against a bar of 0.35 and 1.76 for predicting no change", "least_change_taken_as_resolved": "0.95 eV"}, "conduction offset": {"bar": "missed, with a mean error in a change of 0.70 eV, against a bar of 0.35 and 1.42 for predicting no change", "least_change_taken_as_resolved": "0.95 eV"}}}, "known_limit": "Our DFT code often warns that a k-mesh, which is shifted off Γ, lacks the crystal's symmetry. For 107 bulk crystals with that warning, the HSE06 gaps were within 0.1 eV of VASP's. Its effect on the slabs is untested.", "warnings": ["Nothing tests how far the two crystals would react in time, or whether this interface could be grown. Other faces, endings or oxygen contents can give very different values."], "caution": "Some of these results are doubtful; see the notes after them.", "substrate": {"formula": "ZnS", "space_group": "F-43m", "lattice_lengths_A": [5.37, 5.37, 5.37], "face": "(110)", "cells_in_the_ending": 1, "outer_planes_before_relaxing": "ZnS, ZnS at 1.9 Å", "on_the_relaxed_bare_face": "each element's outermost atom lies at a depth of 0.0 Å for S and 0.6 Å for Zn", "hse06_gap_eV": 3.4, "r2scan_rvv10_gap_without_spin_orbit_coupling_eV": 2.7, "spin_orbit_coupling_included": true, "bare_ionisation_energy_eV": 6.79, "bare_electron_affinity_eV": 3.39}, "film": {"formula": "PbSe", "space_group": "Fm-3m", "lattice_lengths_A": [6.145, 6.145, 6.145], "face": "(110)", "cells_in_the_ending": 1, "outer_planes_before_relaxing": "PbSe, PbSe at 2.2 Å", "on_the_relaxed_bare_face": "each element's outermost atom lies at a depth of 0.0 Å for Se and 0.0 Å for Pb", "note": "The lattice lengths are the unstrained crystal's, and the bare levels the strained film's.", "hse06_gap_eV": 0.15, "r2scan_rvv10_gap_without_spin_orbit_coupling_eV": 0.57, "spin_orbit_coupling_included": true, "bare_ionisation_energy_eV": 4.63, "bare_electron_affinity_eV": 4.48}, "fit": "3 cells of PbSe(110) on 4 of ZnS(110), with [1-1-2] along [1-10], in 81.6 Å² and 146 atoms; the film is strained by +0.9% and +0.9% in the plane and −0.7% along its normal", "values": {"valence_offset_eV": 1.24, "conduction_offset_eV": -2.01, "work_of_separation_J_per_m2": 0.37, "shortest_distance_across_A": 2.5, "interface_dipole_eV": -0.92, "alignment": "straddling (type I), with the lower conduction edge in PbSe and the higher valence edge in PbSe"}, "standard_errors": {}, "definitions": {"valence_offset_eV": "The film's valence edge less the substrate's.", "conduction_offset_eV": "The film's conduction edge less the substrate's.", "work_of_separation_J_per_m2": "The energy to part the interface into two relaxed slabs, with the film still strained.", "shortest_distance_across_A": "The shortest distance between an atom of the substrate and one of the film.", "interface_dipole_eV": "How far joining raises the film's levels against the substrate's, from where a common vacuum level puts them."}, "search": ["the learned potential PET-MAD, with D3's dispersion, relaxed 32 placings, and has a work of separation of 0.38 J/m² for this one", "ZnS ends, before relaxing and in one cell of its face, in ZnS, ZnS at 1.9 Å", "PbSe ends, before relaxing and in one cell of its face, in PbSe, PbSe at 2.2 Å"], "other_endings": [], "bonding": "shortest distance across 2.50 Å (Se–Zn, the film's atom first); contacts within 1.17 times their covalent radii and 0.7 Å of both atoms' shortest: Se–Zn 2.5 per nm² at 2.50–2.59 Å", "structure": {"cell_A": [[7.595, 0.0, 0.0], [0.0, 10.741, 0.0], [0.0, 0.0, 56.0]], "symbols": "Zn S Zn S Zn S Zn S Zn S Zn S Zn S Zn S Zn S Zn S Zn S Zn S Zn S Zn S Zn S Zn S Zn S Zn S Zn S Zn S Zn S Zn S Zn S Zn S Zn S Zn S Zn S Zn S Zn S Zn S Zn S Zn S Zn S Zn S Zn S Zn S Zn S Zn S Zn S Zn S Pb Se Pb Se Pb Se Pb Se Pb Se Pb Se Pb Se Pb Se Pb Se Pb Se Pb Se Pb Se Pb Se Pb Se Pb Se Pb Se Pb Se Pb Se Pb Se Pb Se Pb Se Pb Se Pb Se Pb Se Pb Se Pb Se Pb Se Pb Se Pb Se Pb Se Pb Se Pb Se Pb Se", "substrate_atoms": 80, "positions_from_the_learned_potential_A": [[1.9, 3.07, 7.94], [3.8, 4.12, 7.37], [0.0, 10.74, 9.31], [1.9, 1.34, 9.42], [1.9, 2.7, 11.32], [0.0, 4.05, 11.27], [3.8, 5.37, 13.19], [1.9, 1.34, 13.19], [1.9, 2.69, 15.09], [3.8, 4.03, 15.09], [0.0, 0.0, 16.99], [1.9, 1.34, 16.99], [1.9, 2.69, 18.89], [0.0, 4.03, 18.89], [7.59, 0.03, 20.79], [1.91, 1.37, 20.8], [1.94, 2.63, 22.78], [0.02, 3.97, 22.65], [7.49, 10.74, 24.71], [1.92, 1.17, 24.56], [1.9, 8.44, 7.94], [3.8, 9.49, 7.37], [0.0, 5.37, 9.31], [1.9, 6.71, 9.42], [1.9, 8.07, 11.32], [0.0, 9.42, 11.27], [3.8, 10.74, 13.19], [1.9, 6.71, 13.19], [1.9, 8.06, 15.09], [3.8, 9.4, 15.09], [0.0, 5.37, 16.99], [1.9, 6.71, 16.99], [1.9, 8.06, 18.89], [0.0, 9.4, 18.89], [0.02, 5.36, 20.75], [1.9, 6.71, 20.78], [1.85, 8.14, 22.62], [7.56, 9.46, 22.71], [7.59, 5.72, 24.04], [1.87, 6.85, 24.54], [5.69, 3.07, 7.94], [7.59, 4.12, 7.37], [3.8, 10.74, 9.31], [5.7, 1.34, 9.42], [5.7, 2.7, 11.32], [3.8, 4.05, 11.27], [0.0, 5.37, 13.19], [5.7, 1.34, 13.19], [5.7, 2.69, 15.09], [0.0, 4.03, 15.09], [3.8, 0.0, 16.99], [5.7, 1.34, 16.99], [5.7, 2.69, 18.89], [3.8, 4.03, 18.89], [3.81, 0.03, 20.72], [5.69, 1.39, 20.82], [5.66, 2.72, 22.75], [3.77, 4.09, 22.84], [3.88, 0.29, 23.97], [5.66, 1.47, 24.69], [5.69, 8.44, 7.94], [7.59, 9.49, 7.37], [3.8, 5.37, 9.31], [5.7, 6.71, 9.42], [5.7, 8.07, 11.32], [3.8, 9.42, 11.27], [0.0, 10.74, 13.19], [5.7, 6.71, 13.19], [5.7, 8.06, 15.09], [0.0, 9.4, 15.09], [3.8, 5.37, 16.99], [5.7, 6.71, 16.99], [5.7, 8.06, 18.89], [3.8, 9.4, 18.89], [3.79, 5.33, 20.83], [5.7, 6.67, 20.77], [5.77, 8.0, 22.67], [3.85, 9.32, 22.54], [3.84, 5.65, 24.63], [5.79, 6.85, 24.66], [6.31, 4.33, 48.59], [1.5, 2.35, 48.63], [2.67, 4.21, 46.7], [0.15, 5.99, 46.68], [6.41, 4.25, 44.31], [1.5, 2.35, 44.31], [2.69, 4.2, 42.24], [0.16, 5.99, 42.24], [6.49, 4.2, 40.09], [1.43, 2.41, 40.09], [2.69, 4.2, 37.93], [0.16, 5.99, 37.93], [6.49, 4.2, 35.77], [1.43, 2.41, 35.77], [2.69, 4.2, 33.62], [0.16, 5.99, 33.62], [6.45, 4.24, 31.51], [1.46, 2.32, 31.63], [2.6, 4.18, 29.4], [0.04, 5.94, 29.15], [6.36, 4.16, 27.17], [1.4, 2.51, 27.52], [1.24, 7.91, 48.59], [4.03, 5.93, 48.63], [5.21, 7.79, 46.7], [2.68, 9.57, 46.68], [1.35, 7.83, 44.31], [4.03, 5.93, 44.31], [5.22, 7.78, 42.24], [2.69, 9.57, 42.24], [1.43, 7.78, 40.09], [3.96, 5.99, 40.09], [5.22, 7.78, 37.93], [2.69, 9.57, 37.93], [1.43, 7.78, 35.77], [3.96, 5.99, 35.77], [5.22, 7.78, 33.62], [2.69, 9.57, 33.62], [1.36, 7.86, 31.5], [4.12, 6.09, 31.45], [5.18, 7.7, 29.09], [2.74, 9.62, 29.29], [1.41, 7.8, 27.26], [3.88, 5.62, 27.24], [3.77, 0.75, 48.59], [6.57, 9.51, 48.63], [0.14, 0.63, 46.7], [5.21, 2.41, 46.68], [3.88, 0.67, 44.31], [6.57, 9.51, 44.31], [0.16, 0.62, 42.24], [5.22, 2.41, 42.24], [3.96, 0.62, 40.09], [6.49, 9.57, 40.09], [0.16, 0.62, 37.93], [5.22, 2.41, 37.93], [3.96, 0.62, 35.77], [6.49, 9.57, 35.77], [0.16, 0.62, 33.62], [5.22, 2.41, 33.62], [3.9, 0.61, 31.5], [6.49, 9.45, 31.49], [0.13, 0.57, 29.15], [5.22, 2.43, 29.17], [3.66, 0.89, 27.23], [6.87, 9.65, 26.88]], "relaxed_positions_A": [[1.9, 3.07, 7.94], [3.8, 4.12, 7.37], [0.0, 10.74, 9.31], [1.9, 1.34, 9.42], [1.9, 2.7, 11.32], [0.0, 4.05, 11.27], [3.8, 5.37, 13.19], [1.9, 1.34, 13.19], [1.9, 2.69, 15.09], [3.8, 4.03, 15.09], [0.0, 0.0, 16.99], [1.9, 1.34, 16.99], [1.9, 2.69, 18.89], [0.0, 4.03, 18.89], [7.59, 0.03, 20.8], [1.91, 1.36, 20.79], [1.94, 2.64, 22.78], [0.03, 3.97, 22.65], [7.49, 10.74, 24.72], [1.91, 1.18, 24.56], [1.9, 8.44, 7.94], [3.8, 9.49, 7.37], [0.0, 5.37, 9.31], [1.9, 6.71, 9.42], [1.9, 8.07, 11.32], [0.0, 9.42, 11.27], [3.8, 10.74, 13.19], [1.9, 6.71, 13.19], [1.9, 8.06, 15.09], [3.8, 9.4, 15.09], [0.0, 5.37, 16.99], [1.9, 6.71, 16.99], [1.9, 8.06, 18.89], [0.0, 9.4, 18.89], [0.02, 5.36, 20.76], [1.9, 6.72, 20.78], [1.85, 8.14, 22.64], [7.56, 9.46, 22.71], [7.59, 5.71, 24.05], [1.87, 6.84, 24.54], [5.69, 3.07, 7.94], [7.59, 4.12, 7.37], [3.8, 10.74, 9.31], [5.7, 1.34, 9.42], [5.7, 2.7, 11.32], [3.8, 4.05, 11.27], [0.0, 5.37, 13.19], [5.7, 1.34, 13.19], [5.7, 2.69, 15.09], [0.0, 4.03, 15.09], [3.8, 0.0, 16.99], [5.7, 1.34, 16.99], [5.7, 2.69, 18.89], [3.8, 4.03, 18.89], [3.81, 0.03, 20.73], [5.69, 1.39, 20.81], [5.66, 2.73, 22.75], [3.78, 4.09, 22.83], [3.89, 0.29, 23.99], [5.67, 1.49, 24.69], [5.69, 8.44, 7.94], [7.59, 9.49, 7.37], [3.8, 5.37, 9.31], [5.7, 6.71, 9.42], [5.7, 8.07, 11.32], [3.8, 9.42, 11.27], [0.0, 10.74, 13.19], [5.7, 6.71, 13.19], [5.7, 8.06, 15.09], [0.0, 9.4, 15.09], [3.8, 5.37, 16.99], [5.7, 6.71, 16.99], [5.7, 8.06, 18.89], [3.8, 9.4, 18.89], [3.79, 5.34, 20.84], [5.7, 6.67, 20.77], [5.77, 8.01, 22.67], [3.85, 9.32, 22.56], [3.84, 5.64, 24.65], [5.78, 6.85, 24.65], [6.32, 4.32, 48.57], [1.52, 2.34, 48.61], [2.69, 4.2, 46.68], [0.17, 5.98, 46.67], [6.43, 4.24, 44.3], [1.52, 2.34, 44.29], [2.71, 4.18, 42.23], [0.18, 5.97, 42.23], [6.51, 4.18, 40.07], [1.44, 2.39, 40.07], [2.71, 4.18, 37.92], [0.18, 5.97, 37.92], [6.51, 4.18, 35.76], [1.44, 2.39, 35.76], [2.71, 4.18, 33.6], [0.18, 5.97, 33.6], [6.46, 4.23, 31.51], [1.45, 2.34, 31.6], [2.59, 4.18, 29.4], [0.07, 5.93, 29.17], [6.36, 4.16, 27.18], [1.39, 2.53, 27.5], [1.26, 7.9, 48.57], [4.05, 5.92, 48.61], [5.22, 7.78, 46.68], [2.7, 9.56, 46.67], [1.37, 7.82, 44.3], [4.05, 5.92, 44.29], [5.24, 7.76, 42.23], [2.71, 9.55, 42.23], [1.44, 7.76, 40.07], [3.97, 5.97, 40.07], [5.24, 7.76, 37.92], [2.71, 9.55, 37.92], [1.44, 7.76, 35.76], [3.97, 5.97, 35.76], [5.24, 7.76, 33.6], [2.71, 9.55, 33.6], [1.36, 7.84, 31.5], [4.1, 6.1, 31.44], [5.18, 7.72, 29.14], [2.77, 9.6, 29.29], [1.4, 7.8, 27.28], [3.89, 5.62, 27.24], [3.79, 0.74, 48.57], [6.58, 9.5, 48.61], [0.16, 0.62, 46.68], [5.23, 2.4, 46.67], [3.9, 0.66, 44.3], [6.58, 9.5, 44.29], [0.18, 0.6, 42.23], [5.24, 2.39, 42.23], [3.97, 0.6, 40.07], [6.51, 9.55, 40.07], [0.18, 0.6, 37.92], [5.24, 2.39, 37.92], [3.97, 0.6, 35.76], [6.51, 9.55, 35.76], [0.18, 0.6, 33.6], [5.24, 2.39, 33.6], [3.91, 0.6, 31.52], [6.49, 9.47, 31.45], [0.11, 0.59, 29.16], [5.23, 2.41, 29.18], [3.65, 0.87, 27.25], [6.86, 9.65, 26.89]], "largest_force_eV_per_A": 0.029}, "notes_on_the_results": {"warnings": ["Spin–orbit coupling may close or invert PbSe's gap, so its edges may be out by a few tenths of an eV.", "The comparison with measurements had no search of the whole zone, and took every spin–orbit shift from r²SCAN, so it doesn't test how the edges of PbSe are found here."]}, "run_times": ["structure search with the learned potential PET-MAD and D3 (146 atoms): 211 s on 16 vCPUs (AMD EPYC).", "r²SCAN+rVV10 potentials and edges of a bulk crystal in our DFT code, 2 runs (2 atoms): 4 s each on 16 vCPUs (AMD EPYC).", "HSE06 band edges of a bulk crystal in our DFT code, 2 runs (2 atoms): 6 to 9 s each on 16 vCPUs (AMD EPYC, Intel Xeon).", "r²SCAN+rVV10 relaxation of a slab in our DFT code, 3 runs (66 to 146 atoms): 57 to 216 s each on 16 vCPUs (AMD EPYC, Intel Xeon).", "r²SCAN+rVV10 single point of a slab in our DFT code, 3 runs (66 to 146 atoms): 31 to 229 s each on 16 vCPUs (AMD EPYC).", "HSE06 band edges of ZnS, at listed points and over the zone, in our DFT code (2 atoms): 8 s on 16 vCPUs (AMD EPYC).", "HSE06 band edges of PbSe, at listed points and over the zone, in our DFT code (2 atoms): 9 s on 16 vCPUs (Intel Xeon).", "HSE06 band edges of PbSe over the zone, without and with spin–orbit coupling, each started from r²SCAN, in our DFT code (2 atoms): 41 s on 16 vCPUs (Intel Xeon)."]}